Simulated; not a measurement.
{"property": "nucleation of a metal on a surface: a small cluster, flat against heaped", "metal": "In", "atoms": 2, "substrate": "β-Si₃N₄(10-10) with 4.5 NH₂ and 4.5 NH per nm²", "series": ["In clusters on β-Si₃N₄(10-10) with 4.5 NH₂ and 4.5 NH per nm², by the number of atoms", "Clusters of 2 atoms on β-Si₃N₄(10-10) with 4.5 NH₂ and 4.5 NH per nm², by the metal", "Clusters of 2 In atoms, by the substrate"], "slab": "The slab was cut from the bulk crystal, with six planes of Si. Its lowest layers are held at the bulk's places, and their cut bonds are capped with H. Its top was annealed with the learned potential PET-MAD-S 1.6, and r²SCAN+rVV10 then chose among several forms. Its cell has 120 atoms.", "method": "Plane-wave PAW DFT, with a dipole correction, a 2×2 k-mesh and 0.03 eV of Gaussian smearing, from which the energies are extrapolated to none. r²SCAN+rVV10 (cutoff 510 eV) chose the structures. PBEsol (510 eV) and rev-vdW-DF2 (510 eV) relaxed those again wherever they give a value, with no wider search. All are on r²SCAN+rVV10's lattice. HSE06+D3(BJ) (510 eV) gives single points on r²SCAN+rVV10's structures. In the DFT code each final energy had a search for lower electronic states with collinear spins, which doesn't try every magnetic order. There is no spin–orbit, zero-point or thermal term, and no vibrations were calculated. The free atom is in each method's lowest state, which needn't be the real atom's.", "search": "The learned potentials PET-MAD-S v1.6.0 and PET-OMat-S v1.0.0 (with D3) and a third one relaxed 350 random, grown and altered starts, and any that split or came within 4.3 Å of its periodic image was dropped. r²SCAN+rVV10 at 450 eV on a 1×1 k-mesh shifted off Γ began to relax 16 of their low structures, and went on with 8, of which 4 had the full settings. A potential also chose some of the relaxations' steps, but every structure here ends on DFT's own forces (at most 0.06 eV/Å, or 0.08 in the other relaxed methods).", "definitions": "A cluster is heaped if an atom sits on top of others, or stands over 1.2 Å above one and clearly further from the slab, so an upright one counts. Any other is called flat, and can be tilted, puckered or even three-dimensional. Either may be a saddle. One under which a bond of the slab has parted counts apart, as reacted. Reactions, alloying and defects weren't searched for. But for their difference, the energies are of the lower of flat and heaped, and a positive binding is a gain.", "known_errors": "This method missed our own marks against measurements. In r²SCAN+rVV10, dimers' binding on metals had a median error of 47% (0.09 eV; always guessing the measured median gives 34%), too strong in 6 of 14, with the right sign in 10 of 11 changes over 0.1 eV. Lone atoms' binding, nearly all on metals, had a median error of 26% (0.53 eV; always guessing the measured median gives 15%), too strong in 21 of 26, with the right sign in 48 of 62 changes over 0.1 eV. Whether the flat cluster of six is the lower gave the observed wetting in 50 of 59 pairs, and wrongly said 'wets' in 9 and 'does not wet' in 0, while guessing that metals alone are wetted gets 50. No nitride, silica or passivated face was among these. A search of twice the effort from another seed, on 25 random pairs of this sort, ended over 0.1 eV lower for 8 of 129 structures and as much higher for 1 (by at most 1.2 eV, or 11% of that one's binding against free atoms). It found 6 forms that the first hadn't, and missed 3. With a denser mesh (and a metal one layer thicker) or a wider sheet, the binding per atom of 12 clusters of four against free atoms moved by at most 0.09 eV (2%). Heaped less flat moved by at most 0.11 eV (10% of its mean size), but for one case whose new search missed the lowest heap, by 2.0 eV.", "doubts": ["Some of these results are doubtful; see the notes after them."], "energies_eV": {"heaped less flat, for the whole cluster (positive if flat is lower)": {"r²SCAN+rVV10": 0.29, "PBEsol": 0.22, "rev-vdW-DF2": 0.23, "HSE06+D3(BJ)": 0.35}, "binding per atom, against lone adatoms": {"r²SCAN+rVV10": 0.4, "PBEsol": 0.42, "rev-vdW-DF2": 0.37, "HSE06+D3(BJ)": 0.3}, "binding of the last atom, against a lone adatom": {"r²SCAN+rVV10": 0.81, "PBEsol": 0.84, "rev-vdW-DF2": 0.75, "HSE06+D3(BJ)": 0.6}, "binding per atom, against free atoms": {"r²SCAN+rVV10": 1.29, "PBEsol": 1.19, "rev-vdW-DF2": 1.16, "HSE06+D3(BJ)": 1.36}}, "agreement_on_the_sign": {"heaped less flat, for the whole cluster (positive if flat is lower)": "all 4 methods agree", "binding per atom, against lone adatoms": "all 4 methods agree"}, "structures_in_r²SCAN+rVV10": {"surface_cell_ang": [[11.56, 0.0], [-1.57, 11.45]], "flat": {"shape": "a line", "raised_atoms": 0, "distances_between_neighbours_ang": [2.95], "each_atom's_nearest_in_the_slab_ang": ["N 2.57, H 2.73, H 2.76", "H 2.73, N 2.75, H 3.11"], "heights_over_the_clean_slab's_highest_atom_but_H_ang": [1.07, 1.3], "largest_move_of_a_slab_atom_but_H_ang": 0.12, "bader_charge_e": 0.04, "atoms'_Hirshfeld_moments_muB": [0.8, 0.8], "moment_of_the_cell_muB": 2.0, "highest_filled_and_lowest_empty_level_on_the_mesh_from_the_vacuum_eV": [-3.41, -2.32], "binding_within_the_cluster_lifted_off_and_frozen_eV": 1.41, "binding_of_that_frozen_cluster_to_the_slab_eV": 1.17, "distance_to_its_periodic_image_ang": 9.5, "atoms_from_its_middle_ang": ["In 1.13 -0.94 -0.12", "In -1.13 0.94 0.12"], "nearest_slab_atoms_ang": ["N 2.43 1.02 -1.16", "H 3.76 -1.28 -0.77", "H -0.65 3.43 -0.90", "N 0.23 2.95 -1.17", "H 1.77 1.67 -0.74", "H 3.32 1.07 -0.69", "H 1.08 -2.99 -2.50", "H -1.13 -1.06 -2.49", "H -3.20 0.75 -2.52", "H 0.96 3.47 -0.69"]}, "heaped": {"shape": "a line", "raised_atoms": 1, "distances_between_neighbours_ang": [2.83], "each_atom's_nearest_in_the_slab_ang": ["N 2.57, N 2.61, H 2.71, H 2.82", "H 3.47"], "heights_over_the_clean_slab's_highest_atom_but_H_ang": [-0.09, 2.1], "largest_move_of_a_slab_atom_but_H_ang": 0.08, "bader_charge_e": 0.03, "atoms'_Hirshfeld_moments_muB": [0.6, 1.0], "moment_of_the_cell_muB": 2.0, "highest_filled_and_lowest_empty_level_on_the_mesh_from_the_vacuum_eV": [-3.33, -2.38], "binding_within_the_cluster_lifted_off_and_frozen_eV": 1.36, "binding_of_that_frozen_cluster_to_the_slab_eV": 0.93, "distance_to_its_periodic_image_ang": 10.4, "atoms_from_its_middle_ang": ["In -0.60 0.67 -1.10", "In 0.60 -0.67 1.10"], "nearest_slab_atoms_ang": ["N -1.67 1.63 -3.22", "N 0.53 -0.30 -3.24", "H 1.08 -0.86 -2.59", "H -2.38 2.16 -2.71", "H -2.27 -1.92 -0.46", "H 1.15 3.51 -0.55", "N 1.02 2.49 -3.44"]}}, "states_in_HSE06+D3(BJ)": {"flat": {"moment_of_the_cell_muB": 2.0, "highest_filled_and_lowest_empty_level_on_the_mesh_from_the_vacuum_eV": [-3.41, -2.2]}, "heaped": {"moment_of_the_cell_muB": 2.0, "highest_filled_and_lowest_empty_level_on_the_mesh_from_the_vacuum_eV": [-3.36, -2.22]}, "clean slab": {"band_edges_from_the_vacuum_on_a_2x2_mesh_through_Gamma_eV": [-5.44, -0.76]}, "D3's_part_of_heaped_less_flat_which_can_jump_with_coordination_eV": 0.03}, "lone_adatom": {"binding_against_the_free_atom_eV": {"r²SCAN+rVV10": 0.88, "PBEsol": 0.76, "rev-vdW-DF2": 0.78, "HSE06+D3(BJ)": 1.06}, "in_r²SCAN+rVV10": {"each_atom's_nearest_in_the_slab_ang": ["N 2.60, H 2.81, H 2.81, H 2.87"], "heights_over_the_clean_slab's_highest_atom_but_H_ang": [0.57], "largest_move_of_a_slab_atom_but_H_ang": 0.11, "bader_charge_e": 0.07, "atoms'_Hirshfeld_moments_muB": [0.6], "moment_of_the_cell_muB": 1.0, "highest_filled_and_lowest_empty_level_on_the_mesh_from_the_vacuum_eV": [-2.59, -1.37]}}, "free_atom's_unpaired_electrons": {"r²SCAN+rVV10": 1.0, "PBEsol": 1.0, "rev-vdW-DF2": 1.0, "HSE06+D3(BJ)": 1.0}, "clean_slab_in_r²SCAN+rVV10": {"band_edges_from_the_vacuum_on_a_2x2_mesh_through_Gamma_eV": [-4.8, -0.71]}, "notes_on_the_results": {"doubts": ["Under the heaped cluster, a slab atom over 4.5 Å away moved by 1.0 Å, so its energy may include a change of the surface itself.", "The program questioned the state or energy of the heaped cluster in HSE06+D3(BJ) (dispersion_reference_change)."]}, "run_times": ["relaxations with a learned potential, and not DFT, 6 runs (121 to 122 atoms): 1 to 17 s each on one shared H100.", "search for a cluster's structures on the learned potential PET-MAD-S v1.6.0, 2 runs (121 to 122 atoms): 1,086 to 1,548 s each on 8 vCPUs (AMD EPYC).", "search for a cluster's structures on the learned potential PET-OMat-S v1.0.0, 2 runs (121 to 122 atoms): 1,083 to 1,152 s each on 8 vCPUs (AMD EPYC).", "r²SCAN+rVV10 points of a first look at a cluster, in the DFT code, 11 runs (121 to 122 atoms): 10 to 16 s each on one H100.", "r²SCAN+rVV10 points of a first look at a cluster (first steps chosen on PET-MAD-S v1.6.0, corrected to them), in the DFT code, 7 runs (121 to 122 atoms): 20 to 33 s each on one H100.", "r²SCAN+rVV10 points of a first look at a cluster (first steps chosen on PET-OMat-S v1.0.0, corrected to them), in the DFT code, 6 runs (121 to 122 atoms): 19 to 27 s each on one H100.", "r²SCAN+rVV10 points that relax a cluster, in the DFT code, 10 runs (121 to 122 atoms): 9 to 13 s each on one H100.", "r²SCAN+rVV10 points that relax a cluster (first steps chosen on PET-MAD-S v1.6.0, corrected to them), in the DFT code, 2 runs (122 atoms): 35 s each on one H100.", "r²SCAN+rVV10 points that relax a cluster, with the search for lower states, in the DFT code, 4 runs (121 to 122 atoms): 26 to 87 s each on one H100.", "r²SCAN+rVV10 points that relax a cluster, with the search for lower states (first steps chosen on PET-MAD-S v1.6.0, corrected to them), in the DFT code, 2 runs (122 atoms): 37 to 41 s each on one H100.", "PBEsol points that relax a cluster, with the search for lower states, in the DFT code, 2 runs (121 to 122 atoms): 23 to 27 s each on one H100.", "rev-vdW-DF2 points that relax a cluster, with the search for lower states, in the DFT code, 2 runs (121 to 122 atoms): 21 to 27 s each on one H100.", "HSE06+D3(BJ) single point of a cluster on its slab, with the search for lower states, in the DFT code, 3 runs (121 to 122 atoms): 32 to 49 s each on one H100.", "r²SCAN+rVV10 single points of a cluster lifted off its slab, with the search for lower states, in the DFT code, 2 runs (2 atoms): 12 to 15 s each on one H100.", "PBEsol points that relax a cluster, with the search for lower states (first steps chosen on PET-MAD-S v1.6.0, corrected to them), in the DFT code (122 atoms): 40 s on one H100.", "rev-vdW-DF2 points that relax a cluster, with the search for lower states (first steps chosen on PET-MAD-S v1.6.0, corrected to them), in the DFT code (122 atoms): 58 s on one H100.", "r²SCAN+rVV10 relaxation of a clean slab (120 atoms): 208 s on 16 vCPUs (Intel Xeon).", "test of whether clusters break a slab's bonds, on the learned potential PET-MAD-S v1.6.0 (124 atoms): 364 s on 4 vCPUs (AMD EPYC).", "test of whether clusters break a slab's bonds, on the learned potential PET-OMat-S v1.0.0 (124 atoms): 254 s on 4 vCPUs (Intel Xeon).", "drawing of a cluster's random starts, 14 runs (121 to 126 atoms): 3 to 4 s each on 4 vCPUs (AMD EPYC, Intel Xeon).", "PBEsol relaxation of a clean slab, 2 runs (120 atoms): 81 to 234 s each on 16 vCPUs (Intel Xeon).", "rev-vdW-DF2 relaxation of a clean slab, 2 runs (120 atoms): 147 to 148 s each on 16 vCPUs (AMD EPYC, Intel Xeon).", "r²SCAN+rVV10 single point of a clean slab, with the search for lower states, in the DFT code (120 atoms): 169 s on 16 vCPUs (Intel Xeon).", "r²SCAN+rVV10 states of a free atom in the DFT code (1 atoms): 201 s on 8 vCPUs (AMD EPYC).", "r²SCAN+rVV10 single point of a clean slab, for its band edges, in the DFT code (120 atoms): 8 s on one H200.", "PBEsol single point of a clean slab, with the search for lower states, in the DFT code (120 atoms): 57 s on 16 vCPUs (AMD EPYC).", "PBEsol states of a free atom in the DFT code (1 atoms): 118 s on 8 vCPUs (AMD EPYC).", "rev-vdW-DF2 single point of a clean slab, with the search for lower states, in the DFT code (120 atoms): 72 s on 16 vCPUs (AMD EPYC).", "rev-vdW-DF2 states of a free atom in the DFT code (1 atoms): 142 s on 8 vCPUs (AMD EPYC).", "HSE06+D3(BJ) single point of a clean slab, with the search for lower states, in the DFT code (120 atoms): 41 s on one H200.", "HSE06+D3(BJ) states of a free atom in the DFT code (1 atoms): 234 s on 8 vCPUs (AMD EPYC).", "HSE06+D3(BJ) single point of a clean slab, for its band edges, in the DFT code (120 atoms): 10 s on one H200."]}